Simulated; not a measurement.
{"material": "F-43m GaP(110) on I-42d AgInTe₂(110)", "family": "junctions of semiconductors and insulators", "design": {"substrate": "AgInTe2", "film": "GaP", "fit": 1}, "method": "One abrupt interface between two stoichiometric slabs in vacuum, at 0 K, with the film strained to the substrate. Each crystal was relaxed beforehand in r²SCAN+rVV10 in VASP. The learned potential PET-MAD ranked its faces and endings, and with D3 chose the arrangement, and but for a ferromagnet set the film's thinning and inner displacements and each slab's far face, which DFT holds as they are. r²SCAN+rVV10 in our DFT code (PAW, 480 eV, dipole correction) relaxed up to 6 Å on each side of the interface, and the same atoms of each slab alone, for up to three pairs of endings. The values are those of the pair with the highest work of separation less what its two cuts cost in the potential. Band edges are those of the unstrained bulk crystals in HSE06, plus any spin–orbit shift from r²SCAN in VASP, lined up by the atoms' potentials in each slab's middle, and followed to the interface along any field there.", "check_against_measurements": {"summary": "The valence offsets were compared with published measurements on 103 pairs, whatever face was measured, and the conduction offsets on 40, many of them derived from measured gaps. They were 0.91 and 0.93 eV off (root mean square). Half of the valence offsets were within 0.38 eV, but 19 missed by over 1 eV, and the worst by 3.9 eV. Sorted afterwards, those with a face that is said to be made neutral by a partly filled plane, or with a warning of a field, did no better than predicting no change, and those with a gap of over 6 eV were about 1.2 eV off. The work and the dipole are unchecked. About a fifth of the library was added after this comparison: most of its magnets, ordered alloys and semimetals, every crystal of over 24 atoms, and those with Pr, Nd or a noble gas.", "properties": {"valence offset": {"bar": "missed, with a mean error in a change of 0.92 eV, against a bar of 0.35 and 1.76 for predicting no change", "least_change_taken_as_resolved": "0.95 eV"}, "conduction offset": {"bar": "missed, with a mean error in a change of 0.70 eV, against a bar of 0.35 and 1.42 for predicting no change", "least_change_taken_as_resolved": "0.95 eV"}}}, "known_limit": "Our DFT code often warns that a k-mesh, which is shifted off Γ, lacks the crystal's symmetry. For 107 bulk crystals with that warning, the HSE06 gaps were within 0.1 eV of VASP's. Its effect on the slabs is untested.", "warnings": ["Nothing tests whether the two crystals would react, or whether this interface could be grown. Other faces, endings or oxygen contents can give very different values."], "caution": "Some of these results are doubtful; see the notes after them.", "substrate": {"formula": "AgInTe2", "space_group": "I-42d", "lattice_lengths_A": [6.496, 6.496, 12.691], "face": "(110)", "cells_in_the_ending": 1, "outer_planes_before_relaxing": "AgInTe₂, AgInTe₂ at 2.3 Å", "hse06_gap_eV": 0.8, "spin_orbit_coupling_included": true, "bare_ionisation_energy_eV": 5.24, "bare_electron_affinity_eV": 4.45}, "film": {"formula": "GaP", "space_group": "F-43m", "lattice_lengths_A": [5.434, 5.434, 5.434], "face": "(110)", "cells_in_the_ending": 1, "outer_planes_before_relaxing": "GaP, GaP at 1.9 Å", "hse06_gap_eV": 2.21, "spin_orbit_coupling_included": true, "bare_ionisation_energy_eV": 5.64, "bare_electron_affinity_eV": 3.43}, "fit": "6 cells of GaP(110) on 2 of AgInTe₂(110), with [1-1-1] along [1-10], in 116.6 Å² and 200 atoms; the film is strained by −2.4% and −4.7% in the plane and +2.3% along its normal", "values": {"valence_offset_eV": 0.02, "conduction_offset_eV": 1.44, "work_of_separation_J_per_m2": 0.55, "shortest_distance_across_A": 2.47, "interface_dipole_eV": 0.42, "alignment": "between types I and II, as the two valence edges are nearly level"}, "standard_errors": {}, "definitions": {"valence_offset_eV": "The film's valence edge less the substrate's.", "conduction_offset_eV": "The film's conduction edge less the substrate's.", "work_of_separation_J_per_m2": "The energy to part the interface into two relaxed slabs, with the film still strained.", "shortest_distance_across_A": "The shortest distance between an atom of the substrate and one of the film.", "interface_dipole_eV": "How far joining raises the film's levels against the substrate's, from where a common vacuum level puts them."}, "search": ["the learned potential PET-MAD, with D3's dispersion, relaxed 32 placings, and has a work of separation of 0.57 J/m² for this one", "AgInTe₂ ends, before relaxing and in one cell of its face, in AgInTe₂, AgInTe₂ at 2.3 Å", "GaP ends, before relaxing and in one cell of its face, in GaP, GaP at 1.9 Å"], "other_endings": [], "bonding": "shortest distance across 2.47 Å (P–Ag, the film's atom first); contacts within 1.17 times their covalent radii and 0.7 Å of both atoms' shortest: P–Ag 1.7 per nm² at 2.47–2.58 Å, P–In 1.7 per nm² at 2.48–2.66 Å, Ga–Ag 0.9 per nm² at 2.49 Å, P–Te 1.7 per nm² at 2.53–2.54 Å, Ga–Te 2.6 per nm² at 2.59–2.99 Å, Ga–In 0.9 per nm² at 2.66 Å", "structure": {"cell_A": [[5.388, 7.442, 0.0], [-10.28, 7.442, 0.0], [0.0, 0.0, 56.0]], "symbols": "Te Ag In Te Te Ag In Te Te Ag In Te Te Ag In Te Te Ag In Te Te Ag In Te Te Ag In Te Te Ag In Te Te Ag In Te Te Ag In Te Te Ag In Te Te Ag In Te Te Ag In Te Te Ag In Te Te Ag In Te Te Ag In Te Te Ag In Te Te Ag In Te Te Ag In Te Te Ag In Te Ga P Ga P Ga P Ga P Ga P Ga P Ga P Ga P Ga P Ga P Ga P Ga P Ga P Ga P Ga P Ga P Ga P Ga P Ga P Ga P Ga P Ga P Ga P Ga P Ga P Ga P Ga P Ga P Ga P Ga P Ga P Ga P Ga P Ga P Ga P Ga P Ga P Ga P Ga P Ga P Ga P Ga P Ga P Ga P Ga P Ga P Ga P Ga P Ga P Ga P Ga P Ga P Ga P Ga P Ga P Ga P Ga P Ga P Ga P Ga P", "substrate_atoms": 80, "positions_from_the_learned_potential_A": [[-6.42, 10.29, 7.94], [0.92, 7.6, 8.69], [-1.62, 4.16, 8.64], [-1.25, 6.55, 7.44], [2.86, 6.51, 10.28], [-4.61, 14.59, 9.96], [2.59, 3.72, 10.27], [0.02, 2.61, 10.27], [-1.17, 6.5, 12.5], [-1.22, 3.72, 12.52], [-6.36, 7.44, 12.52], [-6.29, 10.25, 12.54], [0.07, 2.81, 14.79], [2.69, 3.72, 14.81], [-10.28, 7.44, 14.81], [2.74, 6.5, 14.83], [-6.31, 10.22, 17.09], [-6.36, 7.44, 17.11], [-1.22, 3.72, 17.11], [-1.15, 6.53, 17.13], [2.77, 6.53, 19.39], [5.39, 7.44, 19.41], [2.69, 3.72, 19.41], [0.05, 2.77, 19.43], [-1.17, 6.5, 21.68], [-1.22, 3.72, 21.7], [-6.36, 7.44, 21.7], [-6.29, 10.25, 21.72], [0.07, 2.81, 23.98], [2.69, 3.72, 24.0], [5.39, 7.44, 24.0], [2.74, 6.5, 24.02], [-6.46, 10.43, 26.41], [-5.99, 7.74, 26.39], [-1.34, 3.64, 26.23], [-1.49, 6.46, 26.5], [1.28, 6.8, 28.93], [-3.97, 14.2, 28.84], [2.17, 4.09, 28.5], [0.14, 2.18, 28.19], [1.42, 10.29, 7.94], [-6.92, 7.6, 8.69], [-4.07, 11.6, 8.64], [-3.69, 13.99, 7.44], [-4.97, 6.51, 10.28], [-2.17, 7.15, 9.96], [0.14, 11.16, 10.27], [-2.43, 10.05, 10.27], [-3.62, 13.94, 12.5], [-3.67, 11.16, 12.52], [1.47, 7.44, 12.52], [-3.84, 2.81, 12.54], [-2.37, 10.25, 14.79], [0.25, 11.16, 14.81], [-2.45, 7.44, 14.81], [-5.09, 6.5, 14.83], [1.52, 10.22, 17.09], [1.47, 7.44, 17.11], [-3.67, 11.16, 17.11], [-8.98, 6.53, 17.13], [-5.07, 6.53, 19.39], [-2.45, 7.44, 19.41], [0.25, 11.16, 19.41], [-2.4, 10.22, 19.43], [-3.62, 13.94, 21.68], [-3.67, 11.16, 21.7], [1.47, 7.44, 21.7], [-3.84, 2.81, 21.72], [-2.37, 10.25, 23.98], [0.25, 11.16, 24.0], [-2.45, 7.44, 24.0], [-5.09, 6.5, 24.02], [1.52, 10.01, 26.21], [1.08, 7.29, 26.02], [-3.78, 11.31, 26.15], [-8.71, 6.59, 26.16], [-5.32, 5.71, 28.19], [-3.55, 7.78, 28.52], [1.04, 10.58, 28.92], [-3.85, 10.6, 28.98], [-9.02, 7.62, 47.93], [-4.83, 13.22, 48.56], [-5.9, 13.2, 46.43], [-7.38, 7.64, 46.31], [-8.65, 7.62, 44.35], [-4.66, 13.22, 44.4], [-5.9, 13.2, 42.42], [-7.37, 7.64, 42.42], [-8.63, 7.62, 40.45], [-4.64, 13.22, 40.45], [-5.9, 13.2, 38.49], [-7.37, 7.64, 38.49], [-8.63, 7.62, 36.52], [-4.64, 13.22, 36.52], [-5.9, 13.19, 34.57], [-7.38, 7.64, 34.56], [-8.6, 7.65, 32.58], [-4.61, 13.26, 32.65], [-5.56, 13.23, 30.5], [-7.59, 7.71, 30.46], [-3.88, 3.9, 47.93], [0.31, 9.5, 48.56], [-0.76, 9.48, 46.43], [-2.24, 3.92, 46.31], [-3.51, 3.9, 44.35], [0.48, 9.5, 44.4], [-0.76, 9.48, 42.42], [-2.23, 3.92, 42.42], [-3.49, 3.9, 40.45], [0.5, 9.5, 40.45], [-0.76, 9.48, 38.49], [-2.23, 3.92, 38.49], [-3.49, 3.9, 36.52], [0.5, 9.5, 36.52], [-0.76, 9.47, 34.57], [-2.25, 3.93, 34.54], [-3.47, 3.95, 32.54], [0.55, 9.52, 32.64], [-0.64, 9.47, 30.65], [-2.34, 3.99, 30.47], [1.34, 3.9, 47.93], [0.14, 2.06, 48.56], [-0.92, 2.04, 46.43], [-7.3, 11.36, 46.31], [1.71, 3.9, 44.35], [0.31, 2.06, 44.4], [-0.92, 2.04, 42.42], [-7.29, 11.36, 42.42], [1.73, 3.9, 40.45], [0.34, 2.06, 40.45], [-0.92, 2.04, 38.49], [-7.29, 11.36, 38.49], [1.73, 3.9, 36.52], [0.34, 2.06, 36.52], [-0.92, 2.06, 34.54], [-7.3, 11.35, 34.55], [1.72, 3.89, 32.58], [0.28, 2.05, 32.51], [-1.1, 2.08, 30.58], [-7.09, 11.45, 30.75], [-3.8, 7.62, 47.93], [-5.0, 5.78, 48.56], [-6.06, 5.76, 46.43], [-2.16, 7.64, 46.31], [-3.43, 7.62, 44.35], [-4.83, 5.78, 44.4], [-6.06, 5.76, 42.42], [-2.15, 7.64, 42.42], [-3.41, 7.62, 40.45], [-4.8, 5.78, 40.45], [-6.06, 5.76, 38.49], [-2.15, 7.64, 38.49], [-3.41, 7.62, 36.52], [-4.8, 5.78, 36.52], [-6.04, 5.78, 34.53], [-2.15, 7.63, 34.55], [-3.34, 7.59, 32.53], [-4.85, 5.8, 32.5], [-6.28, 5.85, 30.59], [-2.14, 7.71, 30.53], [1.42, 7.62, 47.93], [0.23, 5.78, 48.56], [-0.84, 5.76, 46.43], [3.06, 7.64, 46.31], [1.79, 7.62, 44.35], [0.39, 5.78, 44.4], [-0.84, 5.76, 42.42], [3.07, 7.64, 42.42], [1.81, 7.62, 40.45], [0.42, 5.78, 40.45], [-0.84, 5.76, 38.49], [3.07, 7.64, 38.49], [1.81, 7.62, 36.52], [0.42, 5.78, 36.52], [-0.86, 5.75, 34.59], [3.09, 7.64, 34.58], [1.79, 7.6, 32.66], [0.4, 5.76, 32.63], [-0.89, 5.84, 30.7], [3.05, 7.48, 30.67], [-3.72, 11.34, 47.93], [-4.91, 9.5, 48.56], [-5.98, 9.48, 46.43], [-2.08, 11.36, 46.31], [-3.35, 11.34, 44.35], [-4.75, 9.5, 44.4], [-5.98, 9.48, 42.42], [-2.07, 11.36, 42.42], [-3.33, 11.34, 40.45], [-4.72, 9.5, 40.45], [-5.98, 9.48, 38.49], [-2.07, 11.36, 38.49], [-3.33, 11.34, 36.52], [-4.72, 9.5, 36.52], [-6.0, 9.47, 34.59], [-2.05, 11.36, 34.58], [-3.38, 11.34, 32.68], [-4.69, 9.44, 32.67], [-6.07, 9.42, 30.83], [-2.12, 11.27, 30.72]], "relaxed_positions_A": [[-6.42, 10.29, 7.94], [0.92, 7.6, 8.69], [-1.62, 4.16, 8.64], [-1.25, 6.55, 7.44], [2.86, 6.51, 10.28], [-4.61, 14.59, 9.96], [2.59, 3.72, 10.27], [0.02, 2.61, 10.27], [-1.17, 6.5, 12.5], [-1.22, 3.72, 12.52], [-6.36, 7.44, 12.52], [-6.29, 10.25, 12.54], [0.07, 2.81, 14.79], [2.69, 3.72, 14.81], [-10.28, 7.44, 14.81], [2.74, 6.5, 14.83], [-6.31, 10.22, 17.09], [-6.36, 7.44, 17.11], [-1.22, 3.72, 17.11], [-1.15, 6.53, 17.13], [2.77, 6.53, 19.39], [5.39, 7.44, 19.41], [2.69, 3.72, 19.41], [0.05, 2.77, 19.43], [-1.17, 6.5, 21.68], [-1.22, 3.72, 21.7], [-6.36, 7.44, 21.7], [-6.29, 10.25, 21.72], [0.07, 2.81, 23.98], [2.69, 3.72, 24.0], [5.39, 7.44, 24.0], [2.74, 6.5, 24.02], [-6.46, 10.46, 26.39], [-5.83, 7.81, 26.42], [-1.35, 3.64, 26.25], [-1.48, 6.47, 26.48], [1.31, 6.84, 28.95], [-3.96, 14.24, 28.78], [2.19, 4.12, 28.49], [0.16, 2.2, 28.19], [1.42, 10.29, 7.94], [-6.92, 7.6, 8.69], [-4.07, 11.6, 8.64], [-3.69, 13.99, 7.44], [-4.97, 6.51, 10.28], [-2.17, 7.15, 9.96], [0.14, 11.16, 10.27], [-2.43, 10.05, 10.27], [-3.62, 13.94, 12.5], [-3.67, 11.16, 12.52], [1.47, 7.44, 12.52], [-3.84, 2.81, 12.54], [-2.37, 10.25, 14.79], [0.25, 11.16, 14.81], [-2.45, 7.44, 14.81], [-5.09, 6.5, 14.83], [1.52, 10.22, 17.09], [1.47, 7.44, 17.11], [-3.67, 11.16, 17.11], [-8.98, 6.53, 17.13], [-5.07, 6.53, 19.39], [-2.45, 7.44, 19.41], [0.25, 11.16, 19.41], [-2.4, 10.22, 19.43], [-3.62, 13.94, 21.68], [-3.67, 11.16, 21.7], [1.47, 7.44, 21.7], [-3.84, 2.81, 21.72], [-2.37, 10.25, 23.98], [0.25, 11.16, 24.0], [-2.45, 7.44, 24.0], [-5.09, 6.5, 24.02], [1.51, 9.99, 26.19], [1.09, 7.27, 26.04], [-3.78, 11.35, 26.18], [-8.62, 6.61, 26.09], [-5.34, 5.69, 28.17], [-3.52, 7.73, 28.47], [1.05, 10.58, 28.93], [-3.8, 10.52, 28.93], [-9.02, 7.62, 47.94], [-4.83, 13.22, 48.57], [-5.9, 13.2, 46.45], [-7.38, 7.64, 46.33], [-8.65, 7.61, 44.37], [-4.66, 13.22, 44.42], [-5.9, 13.2, 42.43], [-7.37, 7.64, 42.43], [-8.63, 7.62, 40.47], [-4.64, 13.22, 40.47], [-5.9, 13.2, 38.5], [-7.37, 7.64, 38.5], [-8.63, 7.62, 36.53], [-4.64, 13.22, 36.53], [-5.89, 13.19, 34.56], [-7.39, 7.64, 34.56], [-8.6, 7.64, 32.56], [-4.63, 13.26, 32.62], [-5.54, 13.24, 30.42], [-7.6, 7.72, 30.43], [-3.88, 3.89, 47.94], [0.31, 9.5, 48.57], [-0.76, 9.48, 46.45], [-2.24, 3.91, 46.33], [-3.51, 3.89, 44.37], [0.48, 9.49, 44.42], [-0.76, 9.48, 42.43], [-2.23, 3.92, 42.43], [-3.49, 3.9, 40.47], [0.5, 9.5, 40.47], [-0.76, 9.48, 38.5], [-2.23, 3.92, 38.5], [-3.49, 3.9, 36.53], [0.5, 9.5, 36.53], [-0.76, 9.47, 34.58], [-2.26, 3.93, 34.55], [-3.48, 3.94, 32.54], [0.53, 9.51, 32.65], [-0.65, 9.46, 30.65], [-2.33, 3.98, 30.47], [1.34, 3.89, 47.94], [0.14, 2.05, 48.57], [-0.92, 2.04, 46.45], [-7.3, 11.36, 46.33], [1.71, 3.89, 44.37], [0.31, 2.05, 44.42], [-0.92, 2.04, 42.43], [-7.29, 11.36, 42.43], [1.73, 3.9, 40.47], [0.34, 2.06, 40.47], [-0.92, 2.04, 38.5], [-7.29, 11.36, 38.5], [1.73, 3.9, 36.53], [0.34, 2.06, 36.53], [-0.92, 2.05, 34.54], [-7.29, 11.35, 34.56], [1.74, 3.87, 32.57], [0.28, 2.04, 32.51], [-1.1, 2.07, 30.58], [-7.06, 11.44, 30.74], [-3.8, 7.62, 47.94], [-5.0, 5.78, 48.57], [-6.06, 5.76, 46.45], [-2.16, 7.64, 46.33], [-3.43, 7.61, 44.37], [-4.83, 5.77, 44.42], [-6.06, 5.76, 42.43], [-2.15, 7.64, 42.43], [-3.41, 7.62, 40.47], [-4.8, 5.78, 40.47], [-6.06, 5.76, 38.5], [-2.15, 7.64, 38.5], [-3.41, 7.62, 36.53], [-4.8, 5.78, 36.53], [-6.05, 5.77, 34.53], [-2.16, 7.62, 34.55], [-3.34, 7.57, 32.52], [-4.87, 5.78, 32.49], [-6.3, 5.85, 30.56], [-2.13, 7.68, 30.51], [1.42, 7.62, 47.94], [0.23, 5.78, 48.57], [-0.84, 5.76, 46.45], [3.06, 7.64, 46.33], [1.79, 7.61, 44.37], [0.39, 5.77, 44.42], [-0.84, 5.76, 42.43], [3.07, 7.64, 42.43], [1.81, 7.62, 40.47], [0.42, 5.78, 40.47], [-0.84, 5.76, 38.5], [3.07, 7.64, 38.5], [1.81, 7.62, 36.53], [0.42, 5.78, 36.53], [-0.86, 5.75, 34.6], [3.09, 7.63, 34.59], [1.8, 7.6, 32.66], [0.42, 5.74, 32.64], [-0.87, 5.82, 30.73], [3.05, 7.48, 30.69], [-3.72, 11.34, 47.94], [-4.91, 9.5, 48.57], [-5.98, 9.48, 46.45], [-2.07, 11.36, 46.33], [-3.35, 11.34, 44.37], [-4.75, 9.49, 44.42], [-5.98, 9.48, 42.43], [-2.07, 11.36, 42.43], [-3.33, 11.34, 40.47], [-4.72, 9.5, 40.47], [-5.98, 9.48, 38.5], [-2.07, 11.36, 38.5], [-3.33, 11.34, 36.53], [-4.72, 9.5, 36.53], [-5.99, 9.46, 34.6], [-2.06, 11.36, 34.58], [-3.38, 11.34, 32.67], [-4.68, 9.43, 32.67], [-6.09, 9.4, 30.85], [-2.14, 11.26, 30.69]], "largest_force_eV_per_A": 0.055}, "notes_on_the_results": {"warnings": ["The interface has rearranged, moving an atom of Te in AgInTe₂ by 1.5 Å. The work includes that, and another search could end elsewhere."]}, "run_times": ["structure search with the learned potential PET-MAD and D3 (200 atoms): 438 s on 16 vCPUs (AMD EPYC).", "r²SCAN+rVV10 potentials and edges of a bulk crystal in our DFT code, 2 runs (2 to 8 atoms): 3 to 6 s each on 16 vCPUs (AMD EPYC).", "HSE06 band edges of a bulk crystal in our DFT code, 2 runs (2 to 8 atoms): 8 to 16 s each on 16 vCPUs (AMD EPYC, Intel Xeon).", "r²SCAN+rVV10 relaxation of a slab in our DFT code, 3 runs (80 to 200 atoms): 84 to 615 s each on 16 vCPUs (AMD EPYC).", "r²SCAN+rVV10 single point of a slab in our DFT code, 3 runs (80 to 200 atoms): 37 to 205 s each on 16 vCPUs (AMD EPYC)."]}